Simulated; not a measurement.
{"material": "Immm Na₂PtO₂(011) on P-3m1 PtS₂(0001)", "family": "junctions of semiconductors and insulators", "design": {"substrate": "PtS2", "film": "Na2PtO2", "fit": 1}, "method": "One abrupt interface between two stoichiometric slabs in vacuum, at 0 K, with the film strained to the substrate. Indices are on the axes of each space group's standard setting. Each crystal was relaxed beforehand in r²SCAN+rVV10 in VASP. The learned potential PET-MAD ranked its faces and endings, and with D3 chose the arrangement, and but for magnetic metals and some other magnets set the film's thinning and inner displacements and each slab's far face, which DFT holds as they are. r²SCAN+rVV10 in our DFT code (PAW, 480 eV, dipole correction) relaxed up to 6 Å on each side of the interface, and the same atoms of each slab alone, for up to three pairs of endings. The values are those of the pair with the highest work of separation less the cost of its two cuts, which is the potential's less what the bare slabs gain in DFT. Band edges are those of the unstrained bulk crystals in HSE06, plus any spin–orbit shift from r²SCAN in VASP, lined up by the atoms' potentials in each slab's middle, and followed to the interface along any field there.", "check_against_measurements": {"summary": "The valence offsets were compared with published measurements on 103 pairs, whatever face was measured, and the conduction offsets on 40, many of them derived from measured gaps. They were 0.91 and 0.93 eV off (root mean square). Half of the valence offsets were within 0.38 eV, but 19 missed by over 1 eV, and the worst by 3.9 eV. Sorted afterwards, those with a face that is said to be made neutral by a partly filled plane, or with a warning of a field, did no better than predicting no change, and those with a gap of over 6 eV were about 1.2 eV off. The work and the dipole are unchecked. About a fifth of the library was added after this comparison: most of its magnets, ordered alloys and semimetals, every crystal of over 24 atoms, and those with Pr, Nd or a noble gas.", "properties": {"valence offset": {"bar": "missed, with a mean error in a change of 0.92 eV, against a bar of 0.35 and 1.76 for predicting no change", "least_change_taken_as_resolved": "0.95 eV"}, "conduction offset": {"bar": "missed, with a mean error in a change of 0.70 eV, against a bar of 0.35 and 1.42 for predicting no change", "least_change_taken_as_resolved": "0.95 eV"}}}, "known_limit": "Our DFT code often warns that a k-mesh, which is shifted off Γ, lacks the crystal's symmetry. For 107 bulk crystals with that warning, the HSE06 gaps were within 0.1 eV of VASP's. Its effect on the slabs is untested.", "warnings": ["Nothing tests how far the two crystals would react in time, or whether this interface could be grown. Other faces, endings or oxygen contents can give very different values."], "caution": "Some of these results are doubtful; see the notes after them.", "substrate": {"formula": "PtS2", "space_group": "P-3m1", "lattice_lengths_A": [3.556, 3.556, 5.094], "face": "(0001)", "cells_in_the_ending": 1, "outer_planes_before_relaxing": "S, Pt at 1.2 Å, S at 2.5 Å", "on_the_relaxed_bare_face": "each element's outermost atom lies at a depth of 0.0 Å for S and 1.2 Å for Pt", "hse06_gap_eV": 1.2, "r2scan_rvv10_gap_without_spin_orbit_coupling_eV": 0.73, "spin_orbit_coupling_included": true, "bare_ionisation_energy_eV": 5.98, "bare_electron_affinity_eV": 4.78}, "film": {"formula": "Na2PtO2", "space_group": "Immm", "lattice_lengths_A": [3.136, 4.539, 9.351], "face": "(011)", "cells_in_the_ending": 1, "outer_planes_before_relaxing": "Na, O at 0.7 Å, Pt at 1.3 Å, O at 1.9 Å", "on_the_relaxed_bare_face": "each element's outermost atom lies at a depth of 0.0 Å for Na, 0.6 Å for O and 1.2 Å for Pt", "note": "The lattice lengths are the unstrained crystal's, and the bare levels the strained film's.", "hse06_gap_eV": 3.19, "r2scan_rvv10_gap_without_spin_orbit_coupling_eV": 1.97, "spin_orbit_coupling_included": true, "bare_ionisation_energy_eV": 3.12, "bare_electron_affinity_eV": -0.07}, "fit": "4 cells of Na₂PtO₂(011) on 6 of PtS₂(0001), with [3-11] along [11-20], in 65.7 Å² and 190 atoms; the film is strained by +2.6% and −1.7% in the plane and +0.7% along its normal", "values": {"valence_offset_eV": 0.02, "conduction_offset_eV": 2.0, "work_of_separation_J_per_m2": 0.59, "shortest_distance_across_A": 2.82, "interface_dipole_eV": -2.85, "alignment": "between types I and II, as the two valence edges are nearly level"}, "standard_errors": {}, "definitions": {"valence_offset_eV": "The film's valence edge less the substrate's.", "conduction_offset_eV": "The film's conduction edge less the substrate's.", "work_of_separation_J_per_m2": "The energy to part the interface into two relaxed slabs, with the film still strained.", "shortest_distance_across_A": "The shortest distance between an atom of the substrate and one of the film.", "interface_dipole_eV": "How far joining raises the film's levels against the substrate's, from where a common vacuum level puts them."}, "search": ["the learned potential PET-MAD, with D3's dispersion, relaxed 32 placings, and has a work of separation of 0.85 J/m² for this one", "PtS₂ ends, before relaxing and in one cell of its face, in S, Pt at 1.2 Å, S at 2.5 Å", "Na₂PtO₂ ends, before relaxing and in one cell of its face, in Na, O at 0.7 Å, Pt at 1.3 Å, O at 1.9 Å"], "other_endings": [], "bonding": "shortest distance across 2.82 Å (Na–S, the film's atom first); contacts within 1.17 times their covalent radii and 0.7 Å of both atoms' shortest: Na–S 10.7 per nm² at 2.82–3.17 Å", "structure": {"cell_A": [[-7.112, 0.0, 0.0], [1.778, -9.239, 0.0], [0.0, 0.0, 57.6]], "symbols": "S Pt S S Pt S S Pt S S Pt S S Pt S S Pt S S Pt S S Pt S S Pt S S Pt S S Pt S S Pt S S Pt S S Pt S S Pt S S Pt S S Pt S S Pt S S Pt S S Pt S S Pt S S Pt S S Pt S S Pt S S Pt S S Pt S S Pt S S Pt S S Pt S S Pt S Na O Pt O Na Na O Pt O Na Na O Pt O Na Na O Pt O Na Na O Pt O Na Na O Pt O Na Na O Pt O Na Na O Pt O Na Na O Pt O Na Na O Pt O Na Na O Pt O Na Na O Pt O Na Na O Pt O Na Na O Pt O Na Na O Pt O Na Na O Pt O Na Na O Pt O Na Na O Pt O Na Na O Pt O Na Na O Pt O Na", "substrate_atoms": 90, "positions_from_the_learned_potential_A": [[-1.78, -5.14, 6.71], [-3.56, -6.17, 7.94], [-3.56, -4.11, 9.16], [-1.78, -5.13, 11.79], [-3.56, -6.16, 13.01], [-3.56, -4.11, 14.24], [-1.78, -5.13, 16.88], [-3.56, -6.16, 18.11], [-3.56, -4.11, 19.33], [-1.78, -5.13, 21.98], [-3.56, -6.16, 23.2], [-3.56, -4.11, 24.43], [-1.77, -5.13, 27.11], [-3.56, -6.16, 28.32], [-3.56, -4.11, 29.57], [-3.56, -2.06, 6.71], [-5.34, -3.09, 7.94], [-5.34, -1.03, 9.16], [-3.56, -2.05, 11.79], [-5.33, -3.08, 13.01], [-5.33, -1.03, 14.24], [-3.56, -2.05, 16.88], [-5.33, -3.08, 18.11], [-5.33, -1.03, 19.33], [-3.56, -2.05, 21.98], [-5.33, -3.08, 23.2], [-5.33, -1.03, 24.43], [-3.55, -2.06, 27.11], [-5.32, -3.08, 28.33], [-5.32, -1.03, 29.57], [-5.34, -5.14, 6.71], [-0.0, -6.17, 7.94], [-0.0, -4.11, 9.16], [-5.33, -5.13, 11.79], [0.0, -6.16, 13.01], [0.0, -4.11, 14.24], [-5.33, -5.13, 16.88], [0.0, -6.16, 18.11], [0.0, -4.11, 19.33], [-5.33, -5.13, 21.98], [0.0, -6.16, 23.2], [0.0, -4.11, 24.43], [-5.35, -5.13, 27.11], [-0.01, -6.15, 28.34], [0.01, -4.09, 29.56], [-0.0, -2.06, 6.71], [-1.78, -3.09, 7.94], [-1.78, -1.03, 9.16], [0.0, -2.05, 11.79], [-1.78, -3.08, 13.01], [-1.78, -1.03, 14.24], [0.0, -2.05, 16.88], [-1.78, -3.08, 18.11], [-1.78, -1.03, 19.33], [0.0, -2.05, 21.98], [-1.78, -3.08, 23.2], [-1.78, -1.03, 24.43], [0.0, -2.03, 27.12], [-1.78, -3.08, 28.33], [-1.79, -1.03, 29.58], [-0.0, -8.22, 6.71], [-3.56, -0.01, 7.94], [-1.78, -7.19, 9.16], [0.0, -8.21, 11.79], [-3.56, -0.0, 13.01], [-1.78, -7.19, 14.24], [0.0, -8.21, 16.88], [-3.56, -0.0, 18.11], [-1.78, -7.19, 19.33], [0.0, -8.21, 21.98], [-3.56, -0.0, 23.2], [-1.78, -7.19, 24.43], [0.01, -8.2, 27.13], [-3.56, -0.0, 28.33], [-1.8, -7.19, 29.58], [-3.56, -8.22, 6.71], [-0.0, -0.01, 7.94], [-5.34, -7.19, 9.16], [-3.56, -8.21, 11.79], [0.0, 0.0, 13.01], [-5.33, -7.19, 14.24], [-3.56, -8.21, 16.88], [0.0, 0.0, 18.11], [-5.33, -7.19, 19.33], [-3.56, -8.21, 21.98], [0.0, 0.0, 23.2], [-5.33, -7.19, 24.43], [-3.56, -8.23, 27.12], [-5.33, -9.23, 28.36], [-5.32, -7.16, 29.56], [-2.08, -6.13, 50.89], [0.13, -6.26, 50.29], [-0.16, -4.32, 49.68], [-5.33, -4.68, 49.07], [-0.84, -7.09, 48.35], [-5.78, -5.13, 46.88], [-5.74, -2.9, 46.18], [-1.58, -5.59, 45.57], [0.36, -5.97, 44.96], [0.39, -3.76, 44.26], [-0.1, -6.44, 42.77], [-0.07, -4.22, 42.07], [-5.24, -4.6, 41.46], [-5.53, -2.67, 40.84], [-1.05, -5.08, 40.15], [-5.99, -3.14, 38.66], [-1.51, -5.54, 37.96], [0.43, -5.92, 37.34], [0.14, -3.98, 36.76], [-4.71, -4.06, 36.01], [-0.3, -4.43, 34.56], [-5.21, -4.56, 33.81], [-1.03, -7.21, 33.32], [-1.33, -5.28, 32.75], [0.87, -5.46, 31.87], [-4.3, -3.82, 50.89], [-2.1, -3.95, 50.29], [-2.38, -2.01, 49.68], [-0.44, -2.37, 49.07], [-3.06, -4.78, 48.35], [-0.89, -2.82, 46.88], [-0.85, -0.59, 46.18], [-3.8, -3.28, 45.57], [-1.87, -3.66, 44.96], [-1.83, -1.45, 44.26], [-2.33, -4.13, 42.77], [-2.29, -1.91, 42.07], [-0.35, -2.29, 41.46], [-0.64, -0.36, 40.84], [-3.27, -2.77, 40.15], [-1.1, -0.83, 38.66], [-3.73, -3.24, 37.96], [-1.8, -3.61, 37.34], [-2.08, -1.66, 36.77], [0.18, -1.75, 36.01], [-2.51, -2.13, 34.58], [-0.33, -2.25, 33.81], [-3.25, -4.9, 33.31], [-3.55, -2.95, 32.77], [-1.39, -3.12, 31.86], [-6.53, -1.52, 50.89], [-4.32, -1.64, 50.29], [-2.83, -8.94, 49.68], [-2.67, -0.06, 49.07], [-5.29, -2.47, 48.35], [-3.11, -0.51, 46.88], [-1.29, -7.52, 46.18], [-6.03, -0.97, 45.57], [-4.09, -1.35, 44.96], [-2.28, -8.38, 44.26], [-4.55, -1.82, 42.77], [-2.73, -8.84, 42.07], [-0.8, -9.22, 41.46], [-1.09, -7.29, 40.84], [-5.5, -0.46, 40.15], [-1.54, -7.76, 38.66], [-5.95, -0.93, 37.96], [-4.02, -1.3, 37.34], [-2.52, -8.59, 36.77], [-0.26, -8.68, 36.01], [-2.96, -9.05, 34.59], [-0.77, -9.18, 33.82], [-5.48, -2.59, 33.32], [-5.77, -0.64, 32.8], [-3.58, -0.81, 31.88], [0.14, -8.44, 50.89], [-4.76, -8.57, 50.29], [-5.05, -6.63, 49.68], [-3.11, -6.99, 49.07], [-0.4, -0.16, 48.35], [-3.56, -7.44, 46.88], [-3.51, -5.21, 46.18], [0.64, -7.9, 45.57], [-4.53, -8.28, 44.96], [-4.5, -6.07, 44.26], [-4.99, -8.75, 42.77], [-4.96, -6.53, 42.07], [-3.02, -6.91, 41.46], [-3.31, -4.98, 40.84], [1.17, -7.39, 40.15], [-3.77, -5.45, 38.66], [0.72, -7.85, 37.96], [-4.46, -8.23, 37.34], [-4.75, -6.28, 36.77], [-2.49, -6.36, 36.01], [-5.18, -6.74, 34.58], [-2.99, -6.86, 33.82], [-0.58, -0.28, 33.33], [0.9, -7.59, 32.79], [-3.98, -7.76, 31.9]], "relaxed_positions_A": [[-1.78, -5.14, 6.71], [-3.56, -6.17, 7.94], [-3.56, -4.11, 9.16], [-1.78, -5.13, 11.79], [-3.56, -6.16, 13.01], [-3.56, -4.11, 14.24], [-1.78, -5.13, 16.88], [-3.56, -6.16, 18.11], [-3.56, -4.11, 19.33], [-1.78, -5.13, 21.98], [-3.56, -6.16, 23.2], [-3.56, -4.11, 24.43], [-1.77, -5.15, 27.08], [-3.55, -6.16, 28.28], [-3.56, -4.12, 29.55], [-3.56, -2.06, 6.71], [-5.34, -3.09, 7.94], [-5.34, -1.03, 9.16], [-3.56, -2.05, 11.79], [-5.33, -3.08, 13.01], [-5.33, -1.03, 14.24], [-3.56, -2.05, 16.88], [-5.33, -3.08, 18.11], [-5.33, -1.03, 19.33], [-3.56, -2.05, 21.98], [-5.33, -3.08, 23.2], [-5.33, -1.03, 24.43], [-3.55, -2.07, 27.08], [-5.33, -3.08, 28.3], [-5.32, -1.02, 29.55], [-5.34, -5.14, 6.71], [-0.0, -6.17, 7.94], [-0.0, -4.11, 9.16], [-5.33, -5.13, 11.79], [0.0, -6.16, 13.01], [0.0, -4.11, 14.24], [-5.33, -5.13, 16.88], [0.0, -6.16, 18.11], [0.0, -4.11, 19.33], [-5.33, -5.13, 21.98], [0.0, -6.16, 23.2], [0.0, -4.11, 24.43], [-5.34, -5.14, 27.07], [-0.01, -6.17, 28.31], [0.02, -4.09, 29.54], [-0.0, -2.06, 6.71], [-1.78, -3.09, 7.94], [-1.78, -1.03, 9.16], [0.0, -2.05, 11.79], [-1.78, -3.08, 13.01], [-1.78, -1.03, 14.24], [0.0, -2.05, 16.88], [-1.78, -3.08, 18.11], [-1.78, -1.03, 19.33], [0.0, -2.05, 21.98], [-1.78, -3.08, 23.2], [-1.78, -1.03, 24.43], [-0.0, -2.05, 27.09], [-1.78, -3.09, 28.3], [-1.78, -1.04, 29.57], [-0.0, -8.22, 6.71], [-3.56, -0.01, 7.94], [-1.78, -7.19, 9.16], [0.0, -8.21, 11.79], [-3.56, 0.0, 13.01], [-1.78, -7.19, 14.24], [0.0, -8.21, 16.88], [-3.56, 0.0, 18.11], [-1.78, -7.19, 19.33], [0.0, -8.21, 21.98], [-3.56, 0.0, 23.2], [-1.78, -7.19, 24.43], [0.0, -8.22, 27.09], [-3.56, -0.01, 28.29], [-1.8, -7.2, 29.56], [-3.56, -8.22, 6.71], [-0.0, -0.01, 7.94], [-5.34, -7.19, 9.16], [-3.56, -8.21, 11.79], [0.0, 0.0, 13.01], [-5.33, -7.19, 14.24], [-3.56, -8.21, 16.88], [0.0, 0.0, 18.11], [-5.33, -7.19, 19.33], [-3.56, -8.21, 21.98], [0.0, 0.0, 23.2], [-5.33, -7.19, 24.43], [-3.56, -8.23, 27.08], [-5.33, -9.24, 28.32], [-5.31, -7.16, 29.54], [-2.06, -6.12, 50.93], [0.15, -6.25, 50.33], [-0.14, -4.3, 49.71], [-5.31, -4.67, 49.11], [-0.82, -7.07, 48.38], [-5.76, -5.11, 46.91], [-5.72, -2.88, 46.22], [-1.56, -5.57, 45.6], [0.37, -5.95, 44.99], [0.41, -3.74, 44.3], [-0.08, -6.42, 42.8], [-0.05, -4.2, 42.1], [-5.22, -4.58, 41.49], [-5.51, -2.65, 40.88], [-1.03, -5.06, 40.19], [-5.97, -3.12, 38.69], [-1.49, -5.53, 37.99], [0.45, -5.9, 37.38], [0.17, -3.95, 36.79], [-4.7, -4.05, 36.04], [-0.32, -4.44, 34.61], [-5.22, -4.56, 33.82], [-1.05, -7.22, 33.32], [-1.33, -5.28, 32.77], [0.85, -5.46, 31.94], [-4.28, -3.81, 50.93], [-2.08, -3.94, 50.33], [-2.37, -1.99, 49.71], [-0.42, -2.36, 49.11], [-3.05, -4.76, 48.38], [-0.87, -2.8, 46.91], [-0.83, -0.57, 46.22], [-3.78, -3.26, 45.6], [-1.85, -3.64, 44.99], [-1.81, -1.43, 44.3], [-2.31, -4.11, 42.8], [-2.27, -1.9, 42.1], [-0.33, -2.27, 41.49], [-0.62, -0.34, 40.88], [-3.25, -2.75, 40.19], [-1.08, -0.81, 38.69], [-3.71, -3.22, 37.99], [-1.78, -3.59, 37.38], [-2.06, -1.64, 36.79], [0.19, -1.74, 36.04], [-2.54, -2.13, 34.62], [-0.33, -2.26, 33.83], [-3.27, -4.91, 33.3], [-3.55, -2.96, 32.77], [-1.39, -3.12, 31.91], [-6.51, -1.5, 50.93], [-4.3, -1.63, 50.33], [-2.81, -8.92, 49.71], [-2.65, -0.05, 49.11], [-5.27, -2.45, 48.38], [-3.09, -0.5, 46.91], [-1.27, -7.5, 46.22], [-6.01, -0.95, 45.6], [-4.07, -1.33, 44.99], [-2.26, -8.36, 44.3], [-4.53, -1.8, 42.8], [-2.71, -8.82, 42.1], [-0.78, -9.2, 41.49], [-1.07, -7.27, 40.88], [-5.48, -0.44, 40.19], [-1.52, -7.74, 38.69], [-5.93, -0.91, 37.99], [-4.0, -1.28, 37.38], [-2.5, -8.57, 36.8], [-0.25, -8.67, 36.05], [-2.98, -9.05, 34.64], [-0.78, -9.18, 33.84], [-5.49, -2.6, 33.31], [-5.77, -0.65, 32.81], [-3.59, -0.81, 31.94], [0.16, -8.43, 50.93], [-4.74, -8.56, 50.33], [-5.03, -6.61, 49.71], [-3.09, -6.98, 49.11], [-0.38, -0.14, 48.38], [-3.54, -7.42, 46.91], [-3.5, -5.19, 46.22], [0.66, -7.88, 45.6], [-4.51, -8.26, 44.99], [-4.48, -6.05, 44.3], [-4.97, -8.73, 42.8], [-4.94, -6.51, 42.1], [-3.0, -6.89, 41.49], [-3.29, -4.96, 40.88], [1.19, -7.37, 40.19], [-3.75, -5.43, 38.69], [0.74, -7.84, 37.99], [-4.44, -8.21, 37.38], [-4.72, -6.26, 36.79], [-2.48, -6.36, 36.05], [-5.2, -6.74, 34.63], [-3.0, -6.86, 33.84], [-0.6, -0.29, 33.33], [0.89, -7.59, 32.8], [-4.02, -7.76, 31.97]], "largest_force_eV_per_A": 0.016}, "notes_on_the_results": {"warnings": ["The joined cell has next to no gap in r²SCAN, so the offsets depend on how the states there are filled."]}, "run_times": ["structure search with the learned potential PET-MAD and D3 (190 atoms): 254 s on 16 vCPUs (Intel Xeon).", "r²SCAN+rVV10 potentials and edges of a bulk crystal in our DFT code, 2 runs (3 to 5 atoms): 4 to 5 s each on 16 vCPUs (AMD EPYC).", "HSE06 band edges of a bulk crystal in our DFT code, 2 runs (3 to 5 atoms): 6 to 7 s each on 16 vCPUs (AMD EPYC, Intel Xeon).", "r²SCAN+rVV10 relaxation of a slab in our DFT code, 3 runs (90 to 190 atoms): 31 to 1,452 s each on 16 vCPUs (Intel Xeon).", "r²SCAN+rVV10 single point of a slab in our DFT code, 3 runs (90 to 190 atoms): 75 to 805 s each on 16 vCPUs (Intel Xeon)."]}